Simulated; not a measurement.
{"film": "amorphous InGaZnO₄ (cooled at 270 K/ps)", "defect": "one added F", "series": "Added F atoms in amorphous InGaZnO₄ (cooled at 270 K/ps), from site to site", "method": "Plane-wave PAW DFT in our DFT code, at the one k-point (¼, ¼, ¼) and at the film's own fixed lattice. r²SCAN found the structures, with the middle of a smooth cutoff at 330 eV in the searches and then at 540 eV. HSE06, DD-PBE0 and HISS are single points at those structures, at 510 eV. DD-PBE0 has 1/ε∞ = 0.279 of exact exchange, by the film's calculated ε∞, and HISS is a double range-separated hybrid. An even number of electrons was relaxed without spin, and then tested for a lower magnetic state in r²SCAN, but not in the hybrids. \"HSE06, relaxed\" is no single point, but has each structure converged again in HSE06. At each charge DFT relaxed starting structures about the site. Where a first round of those gave a form of the wanted sort, with an even number of electrons, a learned potential proposed more. The lowest form of that sort was taken, which needn't be the lowest in the cell. Where hops were searched, it then settled, step by step, into any lower minimum that it reaches with its charge kept, either over less than 0.2 eV or, if that minimum is no hop away, by a way no higher than its lowest hop. The film wasn't annealed about it. Only the ion F⁻ was searched, between the film's atoms or in the place of an O that it pushes out. The first starts lay within about 3.5 Å of the chosen O, and were followed wherever they relaxed to. A hop moves the defect by over 1.5 Å, or changes which anions are bonded to each other. It keeps its charge all the way, and in r²SCAN has a barrier back of at least 0.15 eV. Ways on which the charge leaves for a band weren't aimed at, and don't count. A move of under 2.5 Å counts only if the ion both loses a metal and gains one. Changing places with an O was hardly searched. A hop may only cross the void that it's in, and leaving that can take several times as much, so the lowest doesn't show how mobile it is. A hop's barrier is r²SCAN's highest saddle over the start, with no zero-point energy or correction for images. Where it has several, those within 0.1 eV of that one were tested too, and some lower ones, as where its prefactor is large. Its rate adds the waiting time over any of them that lengthens the wait by a quarter or more in some method. An untested one may still be the slowest. A rate is along that one way, and counts no time in any minimum but the start. A hop's end may fall further. A single hop may be undone, so these aren't the activation energies of diffusion. Climbing-image nudged elastic bands (NEBs) ran towards the likeliest neighbouring minima. A saddle was sought at each hump, and any that converged was relaxed down both sides, until saddles, or NEBs with no hump, joined the two ends, or a few rounds had run. The lowest hops found are given, with each sort of end in turn. Rates are from harmonic transition-state theory with quantum modes and no thermal expansion, times Skodje and Truhlar's tunnelling factor for a parabolic barrier. A prefactor is one saddle's rate divided by exp(−barrier/kT), so it includes the zero-point energy, which the barrier leaves out. Every method's rate has r²SCAN's prefactor, in which any other mode within 15 cm⁻¹ of zero counts as 15. The modes are the whole cell's, at the lower cutoff. Structures and charges are r²SCAN's. A way that was still unjoined after a few rounds of NEBs was dropped, unless those put it under every joined hop, in which case more were run. In, Ga and Zn count as bonded to O, F or N within 2.65, 2.35 and 2.5 Å, and to Cl within 0.35 more. Two anions are bonded within 2.1 Å, or 2.3 with Cl. A metal's count of O leaves out an added O₂. Its bond to O is broken or made if it passes that length by 0.15 Å on both sides.", "film's_making": "The film is modelled by 8 cubic, periodic and stoichiometric cells of 168 atoms, with no surface and no hydrogen of their own. A learned potential cooled each from a melt, at 270 K/ps from 1,900 to 700 K, at no pressure. r²SCAN relaxed the cells to zero pressure, though a cube keeps a shear stress of about 1 GPa, and aged them: it put a vacancy (neutral, and +2) or a proton at each O, or a hydride beside each metal atom, relaxed, undid that and relaxed again, and kept any form that was over 0.04 eV lower with no O–O or metal–metal bond. A wider search can still find lower ones. A sputtered or ALD film isn't made so, and its structure may differ.", "known_errors": "At 14 sites of seven such defects in two compositions, r²SCAN's search was repeated with about twice the starts and paths. Two, of F and Cl in an O's place, found lower starts and hadn't ended. Of the others' 14 lowest barriers, eight stayed within 0.05 eV, and six fell, by 3 to 23%, so a lower hop is often missed. Converged again in cells four times as large, in r²SCAN at the lower cutoff, 13 barriers moved by 0.06 eV (root mean square; 4% of their mean), and one of them by about 20%. Another, which moves 26 atoms, didn't converge there. At the same structures, 94 r²SCAN barriers, none of them O₂'s, differed in VASP by 0.05 eV (root mean square; 4% of their mean), and the oxide ion's by 9%. Against the RPA at the same structures, 131 barriers of F, Cl, N₂ and the oxide ion differed by 8% in r²SCAN, 4% in HSE06, 5% in DD-PBE0 and 14% in HISS (root mean squares, over their mean of 1.3 eV). These defects' prefactors weren't tested, and nor was the harmonic approximation.", "lab_check": "We know of no measured barrier or rate that is surely this defect's, so these values are unchecked.", "cell": {"atoms": "In24 Ga24 Zn24 O96", "side_Å": 12.91, "film's_density_g/cm³": 5.75}, "site": "cell 6, site 80, an O that was chosen at random, apart from its cell's others", "charges": [{"charge": "−1", "start": {"it_is": "a fluoride ion", "its_anions": [{"atom": "F", "its_metals_(and_how_many_O_each_has)": "Zn at 2.02 Å (3 O), Zn at 2.16 Å (4 O), In at 2.22 Å (5 O)", "Bader_charge_e": -0.79}]}, "search": "21 relaxations at neighbouring places, 25 NEBs and 28 saddles, some of which may be the same", "hops": [{"hop": "F moves to another place", "its_move_Å": 2.88, "its_metals": {"kept": "Zn", "lost": "InZn", "gained": "InGa"}, "saddles_on_the_way": 1, "film's_change": {"furthest_move": "F by 2.88 Å", "move_over_0.5_Å": "1 F and 1 Zn"}, "saddle": {"its_unstable_mode_moves_most": "F", "its_anions": [{"atom": "F", "its_metals_(and_how_many_O_each_has)": "Zn at 1.92 Å (3 O), Zn at 2.25 Å (3 O)", "Bader_charge_e": -0.81}], "atoms_within_3.5_Å_of_the_moving_F_xyz": "F 0.00 0.00 0.00; Zn -1.47 -0.43 1.17; Zn 1.55 -0.91 1.36; Ga -1.09 0.48 -2.06; O -1.98 1.36 -0.58; O -0.06 -1.79 1.75; O 2.45 -0.66 -0.31; O 0.48 1.83 -1.73; In 1.59 -1.51 -1.94; O 0.01 -0.76 -2.91; In -0.55 2.95 -0.23; In 2.48 1.53 -0.91; O 2.48 2.18 1.12", "imaginary_wavenumber_cm⁻¹": 141}, "end": {"it_is": "a fluoride ion", "its_anions": [{"atom": "F", "its_metals_(and_how_many_O_each_has)": "Ga at 1.95 Å (4 O), Zn at 2.03 Å (4 O), In at 2.37 Å (5 O)", "Bader_charge_e": -0.8}]}, "end_over_the_start_eV": {"r²SCAN": 0.87, "HSE06": 0.97, "DD-PBE0": 0.98, "HISS": 1.04, "HSE06, relaxed": 0.96}, "barrier_eV": {"r²SCAN": 1.2, "HSE06": 1.25, "DD-PBE0": 1.26, "HISS": 1.31, "HSE06, relaxed": 1.25}, "barrier's_range_across_methods": {"eV": 0.11, "percent_of_their_mean": 9}, "zero-point_change_eV": 0.01, "rates": {"100 °C": {"prefactor_THz": 4.5, "log10_of_the_rate_per_second": {"r²SCAN": -3.6, "HSE06": -4.3, "DD-PBE0": -4.4, "HISS": -5.0, "HSE06, relaxed": -4.3}, "range_in_decades": 1.5}, "250 °C": {"prefactor_THz": 4.9, "log10_of_the_rate_per_second": {"r²SCAN": 1.1, "HSE06": 0.6, "DD-PBE0": 0.5, "HISS": 0.1, "HSE06, relaxed": 0.6}, "range_in_decades": 1.0}, "400 °C": {"prefactor_THz": 5.1, "log10_of_the_rate_per_second": {"r²SCAN": 3.7, "HSE06": 3.3, "DD-PBE0": 3.3, "HISS": 2.9, "HSE06, relaxed": 3.3}, "range_in_decades": 0.8}}}], "barriers_of_the_other_hops_that_were_found,_in_r²SCAN_at_the_lower_cutoff_eV": [1.9, 2.0, 2.13, 2.4], "notes": ["r²SCAN's search also met a minimum 0.16 eV under the start, with the defect 5.3 Å away and 15 of the atoms moved by over 0.5 Å. That may be a gain of the film's own."]}], "note_on_the_runs": "A run of rough relaxations has up to four, with the time of all and the steps of the longest.", "run_times": ["rough r²SCAN relaxations of a search, in our DFT code, 6 runs (169 atoms): 393 to 2,638 s each on 4 vCPUs (AMD EPYC, Intel Xeon).", "rough r²SCAN bands, with their saddles and descents, in our DFT code, 25 runs (169 atoms): 441 to 7,117 s each on 4 vCPUs (AMD EPYC, Intel Xeon).", "r²SCAN saddle search and single point, in our DFT code (169 atoms): 240 s on 8 vCPUs (AMD EPYC).", "single points in HSE06, DD-PBE0, HISS, with the search for lower states, in our DFT code, 3 runs (169 atoms): 41 to 49 s each on one H100.", "HSE06 saddle search and single point, in our DFT code (169 atoms): 34 s on one H100.", "r²SCAN relaxation and single point, in our DFT code, 2 runs (169 atoms): 202 to 297 s each on 8 vCPUs (AMD EPYC, Intel Xeon).", "HSE06 relaxation and single point, in our DFT code, 2 runs (169 atoms): 31 to 33 s each on one H100.", "the whole cell's rough r²SCAN force constants, by finite differences, in our DFT code, 3 runs (169 atoms): 214 to 236 s each on one H100."]}